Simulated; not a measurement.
{"formula": "FrTl2F7", "space_group": "Cmmm", "property": "Bader charges", "method": {"name": "r²SCAN, with Bader's analysis of the density", "program": "our DFT code", "known_error": "In our tests on over 100 crystals, our DFT code's and VASP's mean charges of an element differed by 0.01 e in the median, and by about 0.3 e at most, in perchlorates, where our DFT code's match a calculation with all the electrons."}, "notes": ["A Bader charge is not an oxidation state: in a salt it's usually smaller, and in an alloy it also counts how the atoms share the space.", "Our own script averages the atoms' charges, and gives any maximum of the density on a bond between two like atoms of a non-metal or metalloid to those atoms.", "The values leave out spin–orbit coupling.", "The remaining notes are on the crystal's structure and ground state.", "Nearly all the compounds of Fr from which the hull is built are copies of like elements' compounds, so a missing competing phase is likelier than usual.", "The gap of a halide in r²SCAN is typically 25 to 35% too narrow, by our tests.", "With spin–orbit coupling a gap in r²SCAN is usually too narrow, so it needn't be nearer the real one than the gap without."], "values": {"mean_charges_e": {"Fr": 0.97, "Tl": 1.99, "F": -0.71}, "mean_basin_volumes_Å3": {"Fr": 38.6, "Tl": 14.4, "F": 15.3}}, "structure": {"cell": {"a": 6.847, "b": 11.731, "c": 4.401}, "sites": [["Fr", "2a", 0, 0, 0], ["Tl", "4j", 0, 0.3101, 0.5], ["F", "2c", 0.5, 0, 0.5], ["F", "4i", 0, 0.299, 0], ["F", "8q", 0.1891, 0.1486, 0.5]], "relaxed_in": "r²SCAN", "starting_structure": "a guess, made by putting other elements into another crystal's structure, with its cell estimated from like compounds, by learned potentials and a fit to DFT's volumes"}, "ground_state": {"method": "r²SCAN", "program": "our DFT code", "energy_above_hull_meV_per_atom": 0, "magnetic_order": "none"}, "run_times": {"this_property": ["Our DFT code, r²SCAN single point with Bader charges (10 atoms, 224 k-points): 27 s on 4 vCPUs (Intel Xeon)."]}}